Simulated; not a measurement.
{"material": "Fm-3m ScSb(100) on Pnnm RuSb₂(101)", "family": "metals on semiconductors and insulators", "design": {"substrate": "RuSb2", "film": "ScSb", "fit": 1}, "method": "One abrupt interface between two stoichiometric slabs in vacuum, at 0 K, with the film strained to the substrate. Indices are on the axes of each space group's standard setting. Each crystal was relaxed beforehand in r²SCAN+rVV10 in VASP. The learned potential PET-MAD ranked its faces and endings, and with D3 chose the arrangement, and but for magnetic metals and some other magnets set the film's thinning and inner displacements and each slab's far face, which DFT holds as they are. r²SCAN+rVV10 in our DFT code (PAW, 480 eV, dipole correction) relaxed up to 6 Å on each side of the interface, and the same atoms of each slab alone, for up to three pairs of endings. The values are those of the pair with the highest work of separation less the cost of its two cuts, which is the potential's less what the bare slabs gain in DFT. Band edges are those of the unstrained bulk crystals in HSE06, plus any spin–orbit shift from r²SCAN in VASP, lined up by the atoms' potentials in each slab's middle, and followed to the interface along any field there.", "check_against_measurements": {"summary": "The barriers were compared with published measurements on 249 pairs, whatever face was measured and with a pair's two barriers related by its measured gap, and were 0.45 eV off for electrons and 0.53 for holes (root mean square), with the largest misses on wide gaps. Their differences between two substrates under one metal beat predicting none, though for electrons only narrowly without the gaps of over 5 eV, but those between two metals on one substrate didn't: they were 0.44 eV off against 0.38, though 70% of those measured at 0.2 eV or more had the right sign. The works were compared with those of 62 pairs, mostly from liquid drops on ceramics or glass and then raised by 28% (the median by which the solid metals' calculated surface energies exceed their liquids' measured surface tensions), and were 0.76 J/m² too high on average, most of all on nitrides, SiC and diamond, and their differences were worse than predicting none (1.04 against 0.54 J/m²). The dipole is unchecked. Where two metals' barriers were calculated to differ by 0.65 eV or more, the measured difference was typically a third of that, so a ranking of metals is the calculation's, and may not hold in real contacts. The 25 electron barriers that were calculated at 0.6 eV or less, with 1.5 eV or more for holes, were 0.5 eV too low on average. About a fifth of the library was added after this comparison: most of its magnets, ordered alloys and semimetals, every crystal of over 24 atoms, and those with Pr, Nd or a noble gas. Eleven electron barriers with those metals, seven of them Cr's, were then 0.77 eV off, or 0.43 without Cr on BN, which was 2.2 eV too low. Three more were stopped unfinished.", "properties": {"electron barrier": {"bar": "missed, with an error in a change of substrate of 0.63 eV, against a bar of 0.40 and 1.31 for predicting no change", "least_change_taken_as_resolved": "0.65 eV"}, "hole barrier": {"bar": "missed, with an error in a change of substrate of 0.80 eV, against a bar of 0.40 and 1.71 for predicting no change", "least_change_taken_as_resolved": "0.8 eV"}}, "failed": {"a barrier's change between two metals on one substrate": "an error of 0.44 eV, against a bar of 0.40 and 0.38 for predicting no change", "work of separation": "an error in a change of 1.04 J/m², against a bar of 0.45 and 0.54 for predicting no change"}}, "known_limit": "Against measurements of liquid metals on crystals with a gap, this method's works of separation did worse than predicting no change. They are those of ideal, clean faces, and can be many times the measured ones, above all on diamond, SiC and nitrides.", "warnings": ["Nothing tests how far the two crystals would react in time, or whether this interface could be grown. Other faces, endings or oxygen contents can give very different values."], "caution": "Some of these results are doubtful; see the notes after them.", "substrate": {"formula": "RuSb2", "space_group": "Pnnm", "lattice_lengths_A": [5.96, 6.696, 3.201], "face": "(101)", "cells_in_the_ending": 1, "outer_planes_before_relaxing": "Sb₂, Ru₂ at 0.5 Å, Sb₂ at 1.0 Å, Sb₂ at 2.8 Å", "on_the_relaxed_bare_face": "each element's outermost atom lies at a depth of 0.0 Å for Sb and 0.6 Å for Ru", "hse06_gap_eV": 0.52, "r2scan_rvv10_gap_without_spin_orbit_coupling_eV": 0.17, "spin_orbit_coupling_included": true, "bare_ionisation_energy_eV": 4.87, "bare_electron_affinity_eV": 4.35}, "film": {"formula": "ScSb", "space_group": "Fm-3m", "lattice_lengths_A": [5.872, 5.872, 5.872], "face": "(100)", "cells_in_the_ending": 1, "outer_planes_before_relaxing": "ScSb, ScSb at 2.9 Å", "on_the_relaxed_bare_face": "each element's outermost atom lies at a depth of 0.0 Å for Sb and 0.2 Å for Sc", "note": "The lattice lengths are the unstrained crystal's, and the bare levels the strained film's.", "bare_work_function_eV": 4.28}, "fit": "5 cells of ScSb(100) on 2 of RuSb₂(101), with [031] along [1-1-1], in 90.6 Å² and 136 atoms; the film is strained by +3.0% and +2.0% in the plane and −0.8% along its normal", "values": {"electron_barrier_eV": 0.15, "hole_barrier_eV": 0.37, "work_of_separation_J_per_m2": 1.36, "shortest_distance_across_A": 2.84, "interface_dipole_eV": -0.22}, "standard_errors": {}, "definitions": {"electron_barrier_eV": "The substrate's conduction edge less the Fermi level.", "hole_barrier_eV": "The Fermi level less the substrate's valence edge.", "work_of_separation_J_per_m2": "The energy to part the interface into two relaxed slabs, with the film still strained.", "shortest_distance_across_A": "The shortest distance between an atom of the substrate and one of the film.", "interface_dipole_eV": "How far joining raises the film's levels against the substrate's, from where a common vacuum level puts them."}, "search": ["the learned potential PET-MAD, with D3's dispersion, relaxed 32 placings, and has a work of separation of 1.39 J/m² for this one", "RuSb₂ ends, before relaxing and in one cell of its face, in Sb₂, Ru₂ at 0.5 Å, Sb₂ at 1.0 Å, Sb₂ at 2.8 Å", "ScSb ends, before relaxing and in one cell of its face, in ScSb, ScSb at 2.9 Å"], "other_endings": [], "bonding": "shortest distance across 2.84 Å (Sb–Sb, the film's atom first); contacts within 1.17 times their covalent radii and 0.7 Å of both atoms' shortest: Sb–Sb 5.5 per nm² at 2.84–3.22 Å, Sc–Sb 8.8 per nm² at 2.85–3.51 Å, Sb–Ru 4.4 per nm² at 2.86–2.91 Å, Sc–Ru 4.4 per nm² at 3.08–3.25 Å", "structure": {"cell_A": [[6.696, 6.765, 0.0], [-6.696, 6.765, 0.0], [0.0, 0.0, 44.8]], "symbols": "Sb Sb Ru Ru Sb Sb Sb Sb Ru Ru Sb Sb Sb Sb Ru Ru Sb Sb Sb Sb Ru Ru Sb Sb Sb Sb Ru Ru Sb Sb Sb Sb Ru Ru Sb Sb Sb Sb Ru Ru Sb Sb Sb Sb Ru Ru Sb Sb Sb Sb Ru Ru Sb Sb Sb Sb Ru Ru Sb Sb Sb Sb Ru Ru Sb Sb Sb Sb Ru Ru Sb Sb Sb Sb Ru Ru Sb Sb Sb Sb Ru Ru Sb Sb Sb Sb Ru Ru Sb Sb Sb Sb Ru Ru Sb Sb Sc Sb Sc Sb Sc Sb Sc Sb Sc Sb Sc Sb Sc Sb Sc Sb Sc Sb Sc Sb Sc Sb Sc Sb Sc Sb Sc Sb Sc Sb Sc Sb Sc Sb Sc Sb Sc Sb Sc Sb", "substrate_atoms": 96, "positions_from_the_learned_potential_A": [[2.38, 2.92, 6.53], [0.98, 6.3, 6.54], [0.08, 3.94, 7.09], [-3.42, 7.33, 7.09], [4.32, 4.94, 7.3], [-0.96, 8.31, 7.31], [-4.3, 8.15, 9.33], [0.96, 4.75, 9.33], [-0.01, 2.31, 9.82], [3.36, 5.7, 9.82], [-2.39, 10.07, 10.28], [5.75, 6.68, 10.28], [2.4, 6.62, 12.1], [0.95, 3.24, 12.1], [-0.0, 0.81, 12.61], [3.35, 4.19, 12.61], [-2.4, 8.53, 13.13], [-0.95, 11.91, 13.13], [2.4, 5.1, 14.92], [0.95, 1.72, 14.92], [-0.0, 6.06, 15.43], [-3.35, 9.44, 15.43], [-2.4, 7.02, 15.95], [-0.95, 10.4, 15.95], [2.4, 3.59, 17.74], [-5.75, 6.97, 17.74], [0.0, 4.54, 18.25], [-3.35, 7.93, 18.25], [4.3, 5.5, 18.77], [-0.95, 8.88, 18.77], [-4.3, 8.84, 20.56], [0.95, 5.46, 20.56], [-0.0, 3.03, 21.07], [3.35, 6.41, 21.07], [-2.4, 10.75, 21.59], [-0.95, 7.37, 21.59], [-4.28, 7.33, 23.37], [0.95, 3.94, 23.36], [0.02, 1.52, 23.9], [3.35, 4.92, 23.89], [-2.41, 9.26, 24.38], [5.78, 5.87, 24.38], [2.29, 5.73, 26.18], [1.01, 2.35, 26.22], [0.01, 13.5, 26.71], [3.36, 3.41, 26.71], [-2.48, 7.68, 27.0], [-0.92, 11.05, 27.11], [2.38, 9.69, 6.53], [-5.72, 6.3, 6.54], [0.08, 10.71, 7.09], [3.27, 7.33, 7.09], [-2.37, 4.94, 7.3], [-0.96, 1.55, 7.31], [2.39, 8.15, 9.33], [0.96, 11.52, 9.33], [-0.01, 9.07, 9.82], [-3.33, 5.7, 9.82], [-2.39, 3.31, 10.28], [-0.95, 6.68, 10.28], [-4.3, 6.62, 12.1], [0.95, 10.0, 12.1], [0.0, 7.57, 12.61], [-3.35, 4.19, 12.61], [4.3, 8.53, 13.13], [-0.95, 5.15, 13.13], [-4.3, 5.1, 14.92], [0.95, 8.49, 14.92], [-0.0, 12.82, 15.43], [3.35, 9.44, 15.43], [4.3, 7.02, 15.95], [-0.95, 3.63, 15.95], [2.4, 10.35, 17.74], [0.95, 6.97, 17.74], [0.0, 11.31, 18.25], [3.35, 7.93, 18.25], [-2.4, 5.5, 18.77], [-0.95, 2.12, 18.77], [2.4, 8.84, 20.56], [0.95, 12.22, 20.56], [0.0, 9.79, 21.07], [-3.35, 6.41, 21.07], [-2.4, 3.99, 21.59], [5.75, 7.37, 21.59], [2.41, 7.34, 23.37], [0.94, 10.69, 23.38], [0.01, 8.29, 23.91], [-3.37, 4.9, 23.89], [-2.4, 2.49, 24.37], [-0.94, 5.84, 24.34], [-4.33, 5.68, 26.25], [0.97, 9.1, 26.26], [-0.08, 6.75, 26.65], [3.39, 10.08, 26.74], [4.3, 7.61, 27.02], [-0.92, 4.27, 27.09], [-1.33, 6.24, 38.0], [-2.67, 8.94, 38.27], [-2.67, 8.94, 35.28], [-1.33, 6.24, 35.19], [-1.28, 6.27, 32.29], [-2.71, 8.91, 32.4], [-2.71, 9.01, 29.58], [-1.07, 6.39, 29.29], [2.69, 4.89, 38.0], [1.35, 7.59, 38.27], [1.35, 7.59, 35.28], [2.69, 4.88, 35.19], [2.69, 4.9, 32.28], [1.36, 7.59, 32.2], [1.61, 7.58, 29.08], [2.75, 4.78, 29.24], [4.03, 8.95, 38.0], [-4.01, 4.89, 38.27], [-4.0, 4.88, 35.28], [4.03, 8.94, 35.19], [3.96, 8.97, 32.32], [-3.97, 4.91, 32.27], [-4.02, 5.06, 29.33], [4.03, 9.22, 29.38], [-5.35, 7.59, 38.0], [0.01, 3.53, 38.27], [0.01, 3.53, 35.28], [-5.35, 7.59, 35.19], [-5.39, 7.52, 32.26], [-0.0, 3.52, 32.43], [0.15, 3.49, 29.67], [-5.48, 7.56, 29.25], [0.01, 10.3, 38.0], [5.37, 6.24, 38.27], [5.37, 6.24, 35.28], [0.01, 10.3, 35.19], [-0.02, 10.32, 32.39], [5.31, 6.27, 32.37], [5.4, 6.2, 29.53], [0.13, 10.19, 29.58]], "relaxed_positions_A": [[2.38, 2.92, 6.53], [0.98, 6.3, 6.54], [0.08, 3.94, 7.09], [-3.42, 7.33, 7.09], [4.32, 4.94, 7.3], [-0.96, 8.31, 7.31], [-4.3, 8.15, 9.33], [0.96, 4.75, 9.33], [-0.01, 2.31, 9.82], [3.36, 5.7, 9.82], [-2.39, 10.07, 10.28], [5.75, 6.68, 10.28], [2.4, 6.62, 12.1], [0.95, 3.24, 12.1], [0.0, 0.81, 12.61], [3.35, 4.19, 12.61], [-2.4, 8.53, 13.13], [-0.95, 11.91, 13.13], [2.4, 5.1, 14.92], [0.95, 1.72, 14.92], [0.0, 6.06, 15.43], [-3.35, 9.44, 15.43], [-2.4, 7.02, 15.95], [-0.95, 10.4, 15.95], [2.4, 3.59, 17.74], [-5.75, 6.97, 17.74], [0.0, 4.54, 18.25], [-3.35, 7.93, 18.25], [4.3, 5.5, 18.77], [-0.95, 8.88, 18.77], [-4.3, 8.84, 20.56], [0.95, 5.46, 20.56], [0.0, 3.03, 21.07], [3.35, 6.41, 21.07], [-2.4, 10.75, 21.59], [-0.95, 7.37, 21.59], [-4.29, 7.31, 23.38], [0.95, 3.94, 23.38], [0.02, 1.51, 23.88], [3.34, 4.92, 23.91], [-2.4, 9.26, 24.4], [5.77, 5.87, 24.38], [2.25, 5.72, 26.23], [1.02, 2.35, 26.22], [0.03, 13.51, 26.75], [3.36, 3.43, 26.7], [-2.54, 7.66, 27.04], [-0.91, 11.04, 27.1], [2.38, 9.69, 6.53], [-5.72, 6.3, 6.54], [0.08, 10.71, 7.09], [3.27, 7.33, 7.09], [-2.37, 4.94, 7.3], [-0.96, 1.55, 7.31], [2.39, 8.15, 9.33], [0.96, 11.52, 9.33], [-0.01, 9.07, 9.82], [-3.33, 5.7, 9.82], [-2.39, 3.31, 10.28], [-0.95, 6.68, 10.28], [-4.3, 6.62, 12.1], [0.95, 10.0, 12.1], [0.0, 7.57, 12.61], [-3.35, 4.19, 12.61], [4.3, 8.53, 13.13], [-0.95, 5.15, 13.13], [-4.3, 5.1, 14.92], [0.95, 8.49, 14.92], [0.0, 12.82, 15.43], [3.35, 9.44, 15.43], [4.3, 7.02, 15.95], [-0.95, 3.63, 15.95], [2.4, 10.35, 17.74], [0.95, 6.97, 17.74], [0.0, 11.31, 18.25], [3.35, 7.93, 18.25], [-2.4, 5.5, 18.77], [-0.95, 2.12, 18.77], [2.4, 8.84, 20.56], [0.95, 12.22, 20.56], [0.0, 9.79, 21.07], [-3.35, 6.41, 21.07], [-2.4, 3.99, 21.59], [5.75, 7.37, 21.59], [2.4, 7.33, 23.38], [0.95, 10.68, 23.38], [0.01, 8.29, 23.89], [-3.37, 4.89, 23.89], [-2.39, 2.48, 24.37], [-0.96, 5.86, 24.38], [-4.35, 5.65, 26.23], [0.97, 9.07, 26.27], [-0.1, 6.75, 26.7], [3.38, 10.05, 26.71], [4.3, 7.6, 27.03], [-0.92, 4.24, 27.08], [-1.34, 6.26, 38.02], [-2.68, 8.96, 38.29], [-2.68, 8.96, 35.3], [-1.34, 6.25, 35.22], [-1.29, 6.26, 32.29], [-2.69, 8.93, 32.42], [-2.59, 8.94, 29.59], [-1.01, 6.35, 29.37], [2.68, 4.9, 38.02], [1.34, 7.61, 38.29], [1.34, 7.61, 35.3], [2.68, 4.9, 35.22], [2.7, 4.89, 32.3], [1.37, 7.6, 32.26], [1.61, 7.58, 29.13], [2.82, 4.74, 29.25], [4.02, 8.96, 38.02], [-4.02, 4.9, 38.29], [-4.02, 4.9, 35.3], [4.02, 8.96, 35.22], [3.98, 8.97, 32.33], [-3.99, 4.92, 32.29], [-4.02, 5.11, 29.31], [4.03, 9.24, 29.38], [-5.36, 7.61, 38.02], [-0.0, 3.55, 38.29], [0.0, 3.55, 35.3], [-5.36, 7.61, 35.22], [-5.37, 7.57, 32.29], [0.01, 3.53, 32.45], [0.15, 3.56, 29.66], [-5.49, 7.61, 29.26], [-0.0, 10.32, 38.02], [5.36, 6.25, 38.29], [5.36, 6.25, 35.3], [-0.0, 10.31, 35.22], [-0.01, 10.33, 32.41], [5.34, 6.27, 32.38], [5.43, 6.17, 29.52], [0.18, 10.24, 29.6]], "largest_force_eV_per_A": 0.032}, "notes_on_the_results": {"warnings": ["The slab of RuSb₂ carries a field, by which its levels are put 0.21 eV lower at the interface than in its middle. The values are less sure for that.", "Alone, the slab of RuSb₂ has states deep in its gap, as a face that isn't fully reconstructed does. Its bare levels, the dipole and the work may therefore be far from a real surface's, and so may the line-up where the crystals hardly bond."]}, "run_times": ["structure search with the learned potential PET-MAD and D3 (136 atoms): 188 s on 16 vCPUs (AMD EPYC).", "r²SCAN+rVV10 potentials and edges of a bulk crystal in our DFT code (6 atoms): 5 s on 16 vCPUs (AMD EPYC).", "HSE06 band edges of a bulk crystal in our DFT code (6 atoms): 38 s on 16 vCPUs (Intel Xeon).", "r²SCAN+rVV10 relaxation of a slab in our DFT code, 3 runs (40 to 136 atoms): 44 to 222 s each on 16 vCPUs (AMD EPYC).", "r²SCAN+rVV10 single point of a slab in our DFT code, 3 runs (40 to 136 atoms): 28 to 291 s each on 16 vCPUs (AMD EPYC)."]}